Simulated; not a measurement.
{"series": "Wet etching of Si(SiH₃)₃–F, with 2 further water molecules", "what_changes": "the etchant", "about": "These values are gathered from the members' own records, and the series may have further members that aren't given here. A pair of members is compared in the methods that have both. The methods disagree on it if two put it in opposite orders, each by more than any stated margin, and it's otherwise too close to tell if one is within that margin. Signs are counted likewise. A percentage is null where the mean size is within the margin. Agreement between methods doesn't show that they're right.", "quantities": [{"quantity": "the free-energy barrier at 25 °C, in kJ/mol, as the largest rise from the separate reactants, their complex or an intermediate", "methods_and_checks": ["Each cluster is a free molecule, whose name gives the bond that breaks after a dash, or as atoms 1 and 2 of its SMILES, and one step's rate isn't a film's etch rate. The functionals' values are def2-TZVPD single points by PySCF 2.15.1, in SMD water unless another continuum is named, on B3LYP-D4's structures, which a learned potential proposed, and with B3LYP-D4's vibrations. Any CCSD(T) is Psi4 1.11's DLPNO, with MP2's correction to the basis limit and ωB97M-V's solvation. The separate reactants are the cluster alone, and the etchant with its waters, each at 1 mol/L but for water, which is pure. Every method's barrier is along the path whose top is the lowest found by ωB97M-V, though it may start from a minimum beside that path, and every method's highest free energy is on that same path, which needn't be the lowest by the other methods. These calculations missed their check against measurements. ωB97M-V's barriers are 13 kJ/mol (17%) off on average for molecules in water, and order 49 of 53 clearly different pairs rightly, but its differences are about as far off as the measured ones are large. Against films' etch rates it's 27 kJ/mol (30%) off for Si, Ge and their compounds, and 44 (54%) too low for metals' oxides. It orders only 24 of 35 clear pairs of films rightly, and wrongly makes nitride faster than silica in dilute HF, and Ge slower than Si in H₂O₂.", {"for": ["OH⁻", "H₃O⁺ (hydrolysis)"], "about": "Water's own path also runs in such a bath, so a barrier above water's doesn't mean that this etchant slows the step."}, {"for": ["H₃O⁺ (hydrolysis)"], "about": "H₃O⁺ has to stay beside the bond, and one of its own few waters attacks, so its barrier is probably higher than in a bath. "}], "members": [{"member": "water", "note": "Associative.", "ωB97M-V": 81.7, "PBE0-D3(BJ)": 75.7, "r²SCAN-D4": 66.9, "LC-ωPBE-D3(BJ)": 83.2, "CCSD(T)": 100.1, "ωB97M-V in C-PCM": 90.6}, {"member": "OH⁻", "note": "Associative. Its record lists a doubt.", "ωB97M-V": 33.4, "PBE0-D3(BJ)": 36.8, "r²SCAN-D4": 33.0, "LC-ωPBE-D3(BJ)": 35.9, "CCSD(T)": 36.7, "ωB97M-V in C-PCM": 39.7}, {"member": "H₃O⁺ (hydrolysis)", "note": "Direct.", "PBE0-D3(BJ)": 81.1, "r²SCAN-D4": 81.8, "LC-ωPBE-D3(BJ)": 75.3, "CCSD(T)": 89.3, "ωB97M-V in C-PCM": 82.1}]}, {"quantity": "the path's highest free energy above the separate reactants at 25 °C, in kJ/mol", "methods_and_checks": ["Each cluster is a free molecule, whose name gives the bond that breaks after a dash, or as atoms 1 and 2 of its SMILES, and one step's rate isn't a film's etch rate. The functionals' values are def2-TZVPD single points by PySCF 2.15.1, in SMD water unless another continuum is named, on B3LYP-D4's structures, which a learned potential proposed, and with B3LYP-D4's vibrations. Any CCSD(T) is Psi4 1.11's DLPNO, with MP2's correction to the basis limit and ωB97M-V's solvation. The separate reactants are the cluster alone, and the etchant with its waters, each at 1 mol/L but for water, which is pure. Every method's barrier is along the path whose top is the lowest found by ωB97M-V, though it may start from a minimum beside that path, and every method's highest free energy is on that same path, which needn't be the lowest by the other methods. These calculations missed their check against measurements. ωB97M-V's barriers are 13 kJ/mol (17%) off on average for molecules in water, and order 49 of 53 clearly different pairs rightly, but its differences are about as far off as the measured ones are large. Against films' etch rates it's 27 kJ/mol (30%) off for Si, Ge and their compounds, and 44 (54%) too low for metals' oxides. It orders only 24 of 35 clear pairs of films rightly, and wrongly makes nitride faster than silica in dilute HF, and Ge slower than Si in H₂O₂.", {"for": ["OH⁻", "H₃O⁺ (hydrolysis)"], "about": "Water's own path also runs in such a bath, so a barrier above water's doesn't mean that this etchant slows the step."}, {"for": ["H₃O⁺ (hydrolysis)"], "about": "H₃O⁺ has to stay beside the bond, and one of its own few waters attacks, so its barrier is probably higher than in a bath. "}], "members": [{"member": "water", "ωB97M-V": 81.7, "PBE0-D3(BJ)": 75.7, "r²SCAN-D4": 66.9, "LC-ωPBE-D3(BJ)": 83.2, "CCSD(T)": 100.1, "ωB97M-V in C-PCM": 90.6}, {"member": "OH⁻", "ωB97M-V": 33.4, "PBE0-D3(BJ)": 36.8, "r²SCAN-D4": 33.0, "LC-ωPBE-D3(BJ)": 35.9, "CCSD(T)": 36.7, "ωB97M-V in C-PCM": 39.7}, {"member": "H₃O⁺ (hydrolysis)", "PBE0-D3(BJ)": 81.1, "r²SCAN-D4": 81.8, "LC-ωPBE-D3(BJ)": 75.3, "CCSD(T)": 89.3, "ωB97M-V in C-PCM": 82.1}]}]}